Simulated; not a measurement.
{"film": "amorphous In–Ga–Zn oxide (In:Ga:Zn = 4:1:1)", "defect": "an oxygen vacancy", "series": "Oxygen vacancies in amorphous In–Ga–Zn oxide (In:Ga:Zn = 4:1:1), from site to site", "method": "Plane-wave PAW DFT in our DFT code, at the one k-point (¼, ¼, ¼) and at the film's own fixed lattice. r²SCAN found the structures, with the middle of a smooth cutoff at 330 eV in the searches and then at 540 eV. HSE06, DD-PBE0 and HISS are single points at those structures, at 510 eV. DD-PBE0 has 1/ε∞ = 0.257 of exact exchange, by the film's calculated ε∞, and HISS is a double range-separated hybrid. An even number of electrons was relaxed without spin, and then tested for a lower magnetic state in r²SCAN, but in the hybrids only at saddles with a narrow gap. \"HSE06, relaxed\" is no single point, but has each structure converged again in HSE06. At each charge DFT relaxed starting structures about the site, and for a full shell that stayed there a learned potential proposed more. The lowest form at the site was taken, which needn't be the lowest in the cell. Where hops were searched, it then settled, step by step, into any lower minimum that it reaches with its electrons kept, either over less than 0.2 eV or, if that minimum is no hop away, by a way no higher than its lowest hop. Values are for the settled form unless they say otherwise. A vacancy lies at that O site of the perfect film which is left over when all O are matched to those by the least movement, so it can move while trapped electrons stay on some of the same metals. An ionised one often settles at another site, and its main level then includes that move. Annealing, which wasn't done, would let an ionised one find lower sites and the glass close up further about it, and so raise its levels. A hop moves an O or H by over 1.5 Å to another site, or changes what an H is bonded to. It keeps any trapped electrons at every minimum and saddle on its way, and in r²SCAN has a barrier back of at least 0.15 eV. Its barrier is r²SCAN's highest saddle over the start, with no zero-point energy or correction for images. Where it has several, those within 0.1 eV of that one were tested too, and some lower ones, as where its prefactor is large. Its rate adds the waiting time over any of them that lengthens the wait by a quarter or more in some method. An untested one may still be the slowest. A rate is along that one way, and counts no time in any minimum but the start. A hop's end may fall further. A single hop may be undone, so these aren't the activation energies of diffusion. Climbing-image nudged elastic bands (NEBs) ran towards the likeliest neighbouring minima. A saddle was sought at each hump, and any that converged was relaxed down both sides, until saddles, or NEBs with no hump, joined the two ends, or a few rounds had run. The lowest hops found are given, with each sort of end in turn. Rates are from harmonic transition-state theory with quantum modes and no thermal expansion, times Skodje and Truhlar's tunnelling factor for a parabolic barrier. A prefactor is one saddle's rate divided by exp(−barrier/kT), so it includes the zero-point energy, which the barrier leaves out. Every method's rate has r²SCAN's prefactor, in which any other mode within 15 cm⁻¹ of zero counts as 15. The modes are the whole cell's, at the lower cutoff. Structures and charges are r²SCAN's. In, Ga and Zn count as bonded to O within 2.65, 2.35 and 2.5 Å, and to H within 2.45, 2.2 and 2.25. A bond to O is broken or made if it passes that by 0.15 Å on both sides. Coordinates are in Å from the O, the vacant site, the H or the middle of two H.", "film's_making": "The film is modelled by 7 cubic, periodic and stoichiometric cells of 174 atoms, with no surface and no hydrogen of their own. A learned potential cooled each from a melt, at 10 K/ps from 1,900 to 700 K, at no pressure. 1 more of this film's cells was dropped for beginning to crystallise. r²SCAN relaxed the cells to zero pressure, though a cube keeps a shear stress of about 1 GPa, and aged them: it put a vacancy (neutral, and +2) or a proton at each O, or a hydride beside each metal atom, relaxed, undid that and relaxed again, and kept any form that was over 0.04 eV lower with no O–O or metal–metal bond. A wider search can still find lower ones. A sputtered or ALD film isn't made so, and its structure may differ.", "known_errors": "At 34 sites r²SCAN's search was repeated with twice the effort and another seed. Of their 50 lowest barriers, 37 stayed within 0.05 eV. The rest moved by a median of 24%, and three several-fold, mostly as the defect began in another form. At the full cutoff and with opposite finite differences, 12 hops' r²SCAN prefactors moved by 0.08 of a decade (root mean square; 20%), but the harmonic approximation itself wasn't tested. Converged again in cells eight times as large, in r²SCAN at the lower cutoff, 61 barriers moved by 0.10 eV (root mean square; 12% of their mean), and most where the defect rearranges the film widely. Nine more had saddles whose filled level lay over r²SCAN's conduction edge or within 0.3 eV of it, and at least four of those ionised. Even with their electrons kept at the defect, the nine fell by 25% on average (17% in HSE06 at those structures), and two by over 75%. At the same structures, 31 r²SCAN barriers differed in VASP by 0.05 eV (root mean square; 6%). Against the RPA at the same structures, 36 barriers of defects with H were on average 12% lower in r²SCAN, and 7 to 8% in HSE06 and DD-PBE0, while HISS's scattered by 12%. For 24 of bare vacancies, the root mean square difference was 5% in HSE06 and DD-PBE0, 10% in r²SCAN and 14% in HISS. ", "lab_check": "We found no measured barrier or rate that is known to be this defect's, so these values are unchecked. Models of films' anneals and transistors' drift that were built on like calculations have missed their tests against measurements.", "cell": {"atoms": "In48 Ga12 Zn12 O102", "side_Å": 13.16, "film's_density_g/cm³": 6.37}, "site": "cell 1, site 98 (In4), an O that was chosen at random, apart from its cell's others", "charges": [{"charge": "+2", "start": {"vacant_O_site_in_the_perfect_film": {"its_metals_(and_how_many_O_each_has)": "In at 2.12 Å (5 O), In at 2.15 Å (5 O), In at 2.17 Å (5 O), In at 2.20 Å (5 O)", "Bader_charge_e": -1.29, "electron's_potential_energy_over_the_mean_at_O_eV": -0.23}}, "search": "11 relaxations at neighbouring places, 23 NEBs and 24 saddles, after pooling with another search in this cell", "hops": [{"hop": "the vacancy moves", "saddles_on_the_way": 2, "film's_change": {"furthest_move": "O by 1.60 Å", "move_over_0.5_Å": "3 O, 2 In and 1 Ga", "bonds_broken": "3 In–O and 1 Ga–O", "bonds_made": "6 In–O"}, "saddle": {"its_unstable_mode_moves_most": "O", "moving_O's_metals": "In at 1.97 Å (4 O), In at 2.04 Å (6 O)", "atoms_within_3.5_Å_of_the_moving_O_xyz": "O 0.00 0.00 0.00; In 1.26 -0.39 -1.46; In -0.79 1.28 1.38; O -1.35 -0.70 2.32; O 0.07 0.28 -3.13; In -2.72 -1.41 0.89; O 0.71 -2.33 -2.10; In -1.41 1.68 -2.37; O -1.79 2.63 -0.55; O 0.35 3.00 1.14; O -3.26 0.18 -0.24; O 1.30 -2.80 1.24; In 0.30 -1.91 2.81", "imaginary_wavenumber_cm⁻¹": 93}, "end": {"metals_about_the_emptied_site": "In3"}, "end_over_the_start_eV": {"r²SCAN": -0.09, "HSE06": -0.11, "DD-PBE0": -0.12, "HISS": -0.16, "HSE06, relaxed": -0.1}, "barrier_eV": {"r²SCAN": 0.41, "HSE06": 0.39, "DD-PBE0": 0.38, "HISS": 0.33, "HSE06, relaxed": 0.37}, "barrier's_range_across_methods": {"eV": 0.08, "percent_of_their_mean": 22}, "zero-point_change_eV": 0.02, "other_saddles_that_slow_it": [{"over_r²SCAN's_highest_eV": {"r²SCAN": -0.08, "HSE06": -0.05, "DD-PBE0": -0.04, "HISS": -0.01}, "imaginary_wavenumber_cm⁻¹": 116, "zero-point_change_eV": 0.0, "prefactor_THz": {"100 °C": 0.95, "250 °C": 0.98, "400 °C": 1.0}}], "rates": {"100 °C": {"prefactor_THz": 0.5, "log10_of_the_rate_per_second": {"r²SCAN": 6.1, "HSE06": 6.4, "DD-PBE0": 6.5, "HISS": 7.2, "HSE06, relaxed": 6.6}, "range_in_decades": 1.0}, "250 °C": {"prefactor_THz": 0.56, "log10_of_the_rate_per_second": {"r²SCAN": 7.7, "HSE06": 7.9, "DD-PBE0": 8.0, "HISS": 8.4, "HSE06, relaxed": 8.1}, "range_in_decades": 0.7}, "400 °C": {"prefactor_THz": 0.59, "log10_of_the_rate_per_second": {"r²SCAN": 8.6, "HSE06": 8.8, "DD-PBE0": 8.8, "HISS": 9.2, "HSE06, relaxed": 8.9}, "range_in_decades": 0.5}}, "notes": ["Its rates count the other saddle given too, while the barrier and the prefactor beside them are those of r²SCAN's highest alone. A height over it is from single points at both saddles, as the search left them, with spin tested only at a narrow gap. Relaxed HSE06 takes HSE06's."]}, {"hop": "the vacancy moves", "saddles_on_the_way": 3, "film's_change": {"furthest_move": "O by 1.99 Å", "move_over_0.5_Å": "3 O and 4 In", "bonds_broken": "4 In–O", "bonds_made": "9 In–O"}, "saddle": {"its_unstable_mode_moves_most": "O", "moving_O's_metals": "In at 2.11 Å (5 O), In at 2.20 Å (6 O), In at 2.32 Å (6 O)", "atoms_within_3.5_Å_of_the_moving_O_xyz": "O 0.00 0.00 0.00; In 0.09 0.02 -2.11; In 1.07 -0.34 1.90; In -2.10 0.35 0.92; O -1.92 -1.87 0.50; O 1.81 1.57 1.58; In -0.17 -2.96 0.34; O -1.10 0.11 2.80; O -2.76 1.10 -0.97; O -1.72 -0.81 -2.68; In 0.83 3.15 0.67; O 1.42 1.53 -2.60; O 2.93 -1.21 1.15; O 0.39 -2.37 2.37; O 1.75 -1.42 -2.52", "imaginary_wavenumber_cm⁻¹": 84}, "end": {"metals_about_the_emptied_site": "In4"}, "end_over_the_start_eV": {"r²SCAN": 0.08, "HSE06": 0.1, "DD-PBE0": 0.1, "HISS": 0.19}, "barrier_eV": {"r²SCAN": 0.94, "HSE06": 1.1, "DD-PBE0": 1.11, "HISS": 1.38, "HSE06, relaxed": 1.09}, "barrier's_range_across_methods": {"eV": 0.44, "percent_of_their_mean": 39}, "zero-point_change_eV": -0.07, "other_saddles_that_slow_it": [{"over_r²SCAN's_highest_eV": {"r²SCAN": -0.19, "HSE06": -0.28, "DD-PBE0": -0.28, "HISS": -0.4}, "imaginary_wavenumber_cm⁻¹": 52, "zero-point_change_eV": -0.03, "prefactor_THz": {"100 °C": 4.5, "250 °C": 3.9, "400 °C": 3.7}}], "rates": {"100 °C": {"prefactor_THz": 180.0, "log10_of_the_rate_per_second": {"r²SCAN": 1.5, "HSE06": -0.6, "DD-PBE0": -0.7, "HISS": -4.3, "HSE06, relaxed": -0.5}, "range_in_decades": 5.9}, "250 °C": {"prefactor_THz": 130.0, "log10_of_the_rate_per_second": {"r²SCAN": 4.9, "HSE06": 3.5, "DD-PBE0": 3.4, "HISS": 0.8, "HSE06, relaxed": 3.6}, "range_in_decades": 4.0}, "400 °C": {"prefactor_THz": 110.0, "log10_of_the_rate_per_second": {"r²SCAN": 6.7, "HSE06": 5.7, "DD-PBE0": 5.7, "HISS": 3.7, "HSE06, relaxed": 5.8}, "range_in_decades": 3.0}}, "notes": ["At the end, relaxing in HSE06 led to another structure, with a move of 0.7 Å, so that has no value.", "Its rates count the other saddle given too, while the barrier and the prefactor beside them are those of r²SCAN's highest alone. A height over it is from single points at both saddles, as the search left them, with spin tested only at a narrow gap. Relaxed HSE06 takes HSE06's."]}, {"hop": "the vacancy moves", "saddles_on_the_way": 4, "film's_change": {"furthest_move": "O by 2.21 Å", "move_over_0.5_Å": "4 O, 5 In and 1 Ga", "bonds_broken": "4 In–O and 3 Ga–O", "bonds_made": "9 In–O, 2 Ga–O and 1 Zn–O"}, "saddle": {"its_unstable_mode_moves_most": "O", "moving_O's_metals": "In at 2.10 Å (4 O), In at 2.18 Å (6 O), In at 2.39 Å (5 O), In at 2.42 Å (6 O)", "atoms_within_3.5_Å_of_the_moving_O_xyz": "O 0.00 0.00 0.00; In 1.87 -0.34 0.89; In -1.12 1.76 -0.63; In -0.05 -1.92 -1.43; In -1.03 -1.43 1.66; O 0.93 -2.27 0.58; O -1.80 -1.97 -0.34; O 0.86 2.37 -1.27; Ga 1.15 1.11 -2.63; O -0.76 1.07 -2.87; O -2.92 0.76 -1.10; O -2.61 -0.10 1.90; O -1.48 2.70 1.25; O 1.80 0.08 2.89", "imaginary_wavenumber_cm⁻¹": 75}, "end": {"metals_about_the_emptied_site": "In3Ga"}, "end_over_the_start_eV": {"r²SCAN": 0.84, "HSE06": 0.98, "DD-PBE0": 0.99, "HISS": 1.26}, "barrier_eV": {"r²SCAN": 1.16, "HSE06": 1.37, "DD-PBE0": 1.38, "HISS": 1.68, "HSE06, relaxed": 1.38}, "barrier's_range_across_methods": {"eV": 0.52, "percent_of_their_mean": 38}, "zero-point_change_eV": -0.09, "rates": {"100 °C": {"prefactor_THz": 29.0, "log10_of_the_rate_per_second": {"r²SCAN": -2.2, "HSE06": -5.0, "DD-PBE0": -5.2, "HISS": -9.2, "HSE06, relaxed": -5.2}, "range_in_decades": 7.1}, "250 °C": {"prefactor_THz": 20.0, "log10_of_the_rate_per_second": {"r²SCAN": 2.2, "HSE06": 0.1, "DD-PBE0": 0.0, "HISS": -2.9, "HSE06, relaxed": 0.0}, "range_in_decades": 5.0}, "400 °C": {"prefactor_THz": 17.0, "log10_of_the_rate_per_second": {"r²SCAN": 4.6, "HSE06": 3.0, "DD-PBE0": 2.9, "HISS": 0.7, "HSE06, relaxed": 2.9}, "range_in_decades": 3.9}}, "notes": ["At the end, relaxing in HSE06 led to another structure, with a move of 0.9 Å, so that has no value."]}]}, {"charge": "0", "start": {"vacant_O_site_in_the_perfect_film": {"its_metals_(and_how_many_O_each_has)": "In at 2.12 Å (5 O), In at 2.15 Å (5 O), In at 2.17 Å (5 O), In at 2.20 Å (5 O)", "Bader_charge_e": -1.29, "electron's_potential_energy_over_the_mean_at_O_eV": -0.23}, "trapped_electrons": {"of_the_highest_filled_level": "In with 4 O has 19% (and gains 0.64 e), In with 4 O has 7% (and gains 0.25 e)", "closest_of_those_metals": "In–In at 3.08 Å, against 3.62 in the perfect film"}}, "search": "19 relaxations at neighbouring places, 18 NEBs and 17 saddles", "ionising": "It can give electrons to the conduction band. In r²SCAN the lowest such way found has its top 0.00 eV over the start. That is only an upper bound, and has no rate, since the band lies well over its true edge at this k-point.", "hops": "None with a converged saddle and its electrons trapped all the way was found within about 3.5 eV, which doesn't show that there is none."}], "note_on_the_runs": "A run of rough relaxations has up to four, with the time of all and the steps of the longest.", "run_times": ["rough r²SCAN relaxations of a search, in our DFT code, 9 runs (173 atoms): 148 to 453 s each on 8 vCPUs (AMD EPYC).", "rough r²SCAN bands, with their saddles and descents, in our DFT code, 41 runs (173 atoms): 99 to 1,496 s each on 8 vCPUs (AMD EPYC, Intel Xeon).", "a rough r²SCAN saddle and its descents, in our DFT code, 2 runs (173 atoms): 273 to 446 s each on 4 vCPUs (AMD EPYC, AMD EPYC 9755).", "r²SCAN saddle search and single point, in our DFT code, 3 runs (173 atoms): 369 to 420 s each on 8 vCPUs (AMD EPYC, AMD EPYC 9755).", "single points in HSE06, DD-PBE0, HISS, with the search for lower states, in our DFT code, 2 runs (173 atoms): 47 to 51 s each on one H100.", "HSE06 saddle search and single point, in our DFT code (173 atoms): 38 s on one H100.", "r²SCAN relaxation and single point, in our DFT code, 4 runs (173 atoms): 207 to 291 s each on 8 vCPUs (AMD EPYC, Intel Xeon).", "HSE06 relaxation and single point, in our DFT code (173 atoms): 27 s on one H100.", "the whole cell's rough r²SCAN force constants, by finite differences, in our DFT code, 3 runs (173 atoms): 188 to 212 s each on one H200.", "the whole cell's rough r²SCAN force constants, by finite differences, in our DFT code, 3 runs (173 atoms): 184 to 223 s each on one H100.", "single points in HSE06, DD-PBE0, HISS, with the search for lower states, in our DFT code, 4 runs (173 atoms): 45 to 63 s each on one H200.", "HSE06 saddle search and single point, in our DFT code, 2 runs (173 atoms): 39 to 46 s each on one H200.", "HSE06 relaxation and single point, in our DFT code, 2 runs (173 atoms): 38 to 39 s each on one H200.", "single points in r²SCAN, HSE06, DD-PBE0, HISS, with the search for lower states, in our DFT code, 4 runs (173 atoms): 42 to 58 s each on one H100."]}